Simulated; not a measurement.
{"series": "Adsorption of the compounds MMe3 on bare monoclinic ZrO₂(-111)", "what_changes": "the central atom M", "about": "These values are gathered from the members' own records, and the series may have further members that aren't given here. A pair of members is compared in the methods that have both. The methods disagree on it if two put it in opposite orders, each by more than any stated margin, and it's otherwise too close to tell if one is within that margin. Signs are counted likewise. A percentage is null where the mean size is within the margin. Agreement between methods doesn't show that they're right.", "quantities": [{"quantity": "adsorption energy, in eV", "methods_and_checks": ["Plane-wave PAW DFT, with one adsorbate in a periodic slab's cell. A learned potential proposed the poses, r²SCAN+rVV10 relaxed the best, and the other functionals took its lowest structure, which they relaxed again on metals and left as it was elsewhere, so another form may be lower in them. Each value is for the lowest structure found in which the adsorbate stays whole, counted from the clean slab and the free adsorbate, and is negative for binding. A member that reacted in every start, or in effect in its lowest structure, is missing. Reactions weren't searched for and no barrier was calculated, so a member with no remark on a lower product may be only metastable too. Members can also differ in their cell, as each one's coverage shows, and unlike surfaces in their slab's thickness and in how fully they're ended."], "members": [{"member": "BMe3", "note": "0.8 per nm²; B bonded to the surface's O at 1.58 Å; its class is unchecked against measurements", "r²SCAN+rVV10": -1.39, "rev-vdW-DF2": -1.13, "RPBE-D3": -0.97, "HSE06-D3": -1.58, "ωB97M-V": -1.47}, {"member": "GaMe3", "note": "0.8 per nm²; Ga bonded to the surface's O at 2.01 Å; its class is unchecked against measurements", "r²SCAN+rVV10": -1.57, "rev-vdW-DF2": -1.18, "RPBE-D3": -1.09, "HSE06-D3": -1.72, "ωB97M-V": -1.58}, {"member": "InMe3", "note": "0.8 per nm²; In bonded to the surface's O at 2.18 Å; its class is unchecked against measurements", "r²SCAN+rVV10": -1.51, "rev-vdW-DF2": -1.14, "RPBE-D3": -1.05, "HSE06-D3": -1.62, "ωB97M-V": -1.55}], "agreement": {"margin": 0.05, "all methods": {"on_each_member's_sign": {"agree": 3, "disagree": 0}, "on_each_pair's_order": {"agree": 0, "disagree": 0, "too_close_to_tell": 3}}, "rev-vdW-DF2 against r²SCAN+rVV10": {"on_each_member's_sign": {"agree": 3, "disagree": 0}, "on_each_pair's_order": {"agree": 0, "disagree": 0, "too_close_to_tell": 3}, "mean_difference": 0.34, "mean_absolute_difference_as_percent_of_the_mean_size": 22.8, "mean_absolute_difference_in_changes_between_members_as_percent_of_their_mean_size": 72.2}, "RPBE-D3 against r²SCAN+rVV10": {"on_each_member's_sign": {"agree": 3, "disagree": 0}, "on_each_pair's_order": {"agree": 2, "disagree": 0, "too_close_to_tell": 1}, "mean_difference": 0.453, "mean_absolute_difference_as_percent_of_the_mean_size": 30.4, "mean_absolute_difference_in_changes_between_members_as_percent_of_their_mean_size": 33.3}, "HSE06-D3 against r²SCAN+rVV10": {"on_each_member's_sign": {"agree": 3, "disagree": 0}, "on_each_pair's_order": {"agree": 2, "disagree": 0, "too_close_to_tell": 1}, "mean_difference": -0.15, "mean_absolute_difference_as_percent_of_the_mean_size": 10.1, "mean_absolute_difference_in_changes_between_members_as_percent_of_their_mean_size": 44.4}, "ωB97M-V against r²SCAN+rVV10": {"on_each_member's_sign": {"agree": 3, "disagree": 0}, "on_each_pair's_order": {"agree": 2, "disagree": 0, "too_close_to_tell": 1}, "mean_difference": -0.0433, "mean_absolute_difference_as_percent_of_the_mean_size": 2.9, "mean_absolute_difference_in_changes_between_members_as_percent_of_their_mean_size": 38.9}}}]}